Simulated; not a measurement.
{"formula": "LaNiRuAs2", "space_group": "P4/nmm", "property": "plasma frequency and Fermi velocity", "method": {"name": "r²SCAN", "program": "The DFT code and BoltzTraP2 26.3.1", "known_error": "In our tests on 28 metals, its plasma frequencies missed the measured ones by 13% in the median and were mostly too high, most of all in the magnets Fe and FeSn, at 1.7 and 2.6 times the measured."}, "notes": ["BoltzTraP2 interpolated the bands from 752 irreducible k-points. The sums over the Fermi surface are at 300 K, without spin–orbit coupling. The plasma frequency is Drude's, unscreened. All electrons are taken to have one mean free path λ, which isn't calculated. Correlations that make electrons heavier are left out."], "structure": {"origin_choice": 2, "cell": {"a": 4.283, "c": 9.594}, "sites": [["La", "2c", 0.25, 0.25, 0.2576], ["Ni", "2c", 0.25, 0.25, 0.6116], ["Ru", "2a", 0.75, 0.25, 0], ["As", "2b", 0.75, 0.25, 0.5], ["As", "2c", 0.25, 0.25, 0.8674]], "relaxed_in": "r²SCAN", "starting_structure": "a guess, made by putting other elements into another crystal's structure, and relaxing or resizing it with learned potentials"}, "values": {"plasma_frequency_eV": 3.59, "rms_fermi_velocity_1e5_m_per_s": 3.53, "resistivity_times_mean_free_path_1e-16_ohm_m2": 16.0, "lowest_plasma_frequency_eV": 2.77, "highest_plasma_frequency_eV": 3.94, "resistivity_times_mean_free_path_along_best_axis_1e-16_ohm_m2": 13.9, "resistivity_times_mean_free_path_along_worst_axis_1e-16_ohm_m2": 23.1}, "ground_state": {"method": "r²SCAN", "program": "dft", "energy_above_hull_meV_per_atom": 0, "magnetic_order": "none"}, "notes_on_the_results": {"notes": ["The plasma frequency is 3.94 eV in the ab plane and 2.77 along c, with a root mean square of 3.59. On their own k-mesh, these sums have 0.70 states per eV and atom at the Fermi level.", "The resistivity times λ is 13.9 × 10⁻¹⁶ Ω m² in the ab plane and 23.1 along c, with a harmonic mean of 16.0."]}, "run_times": {"this_property": ["r²SCAN single point with band energies (10 atoms, 256 k-points, bands at 56 k-points): 16 s on 4 vCPUs (AMD EPYC).", "r²SCAN single point with band energies, 6 runs (10 atoms, 256 k-points): from 10 s (bands at 126 k-points) to 22 s (bands at 752 k-points) on 16 vCPUs (AMD EPYC), summing to 1.7 min.", "BoltzTraP2, band interpolation and Boltzmann transport, 4 runs (10 atoms): from 4 s (5 bands, 56 irreducible k-points) to 8 s (6 bands, 752 irreducible k-points) on 4 vCPUs (AMD EPYC), summing to 23 s.", "Together these used 30 vCPU-minutes."]}}